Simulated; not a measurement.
{"material": "P-6m2 TaN(10-10) on I4/mmm Bi₂O₂Te(112)", "family": "metals on semiconductors and insulators", "design": {"substrate": "Bi2O2Te", "film": "TaN P-6m2", "fit": 1}, "method": "One abrupt interface between two stoichiometric slabs in vacuum, at 0 K, with the film strained to the substrate. Indices are on the axes of each space group's standard setting. Each crystal was relaxed beforehand in r²SCAN+rVV10 in VASP. The learned potential PET-MAD ranked its faces and endings, and with D3 chose the arrangement, and but for magnetic metals and some other magnets set the film's thinning and inner displacements and each slab's far face, which DFT holds as they are. r²SCAN+rVV10 in our DFT code (PAW, 480 eV, dipole correction) relaxed up to 6 Å on each side of the interface, and the same atoms of each slab alone, for up to three pairs of endings. The values are those of the pair with the highest work of separation less the cost of its two cuts, which is the potential's less what the bare slabs gain in DFT. Band edges are those of the unstrained bulk crystals in HSE06, plus any spin–orbit shift, lined up by the atoms' potentials in each slab's middle, and followed to the interface along any field there. The spin–orbit shifts of Bi₂O₂Te are HSE06's own, on that build. They're how far the whole zone's edges move, against the mean potential, when the coupling is turned on.", "check_against_measurements": {"summary": "The barriers were compared with published measurements on 249 pairs, whatever face was measured and with a pair's two barriers related by its measured gap, and were 0.45 eV off for electrons and 0.53 for holes (root mean square), with the largest misses on wide gaps. Their differences between two substrates under one metal beat predicting none, though for electrons only narrowly without the gaps of over 5 eV, but those between two metals on one substrate didn't: they were 0.44 eV off against 0.38, though 70% of those measured at 0.2 eV or more had the right sign. The works were compared with those of 62 pairs, mostly from liquid drops on ceramics or glass and then raised by 28% (the median by which the solid metals' calculated surface energies exceed their liquids' measured surface tensions), and were 0.76 J/m² too high on average, most of all on nitrides, SiC and diamond, and their differences were worse than predicting none (1.04 against 0.54 J/m²). The dipole is unchecked. Where two metals' barriers were calculated to differ by 0.65 eV or more, the measured difference was typically a third of that, so a ranking of metals is the calculation's, and may not hold in real contacts. The 25 electron barriers that were calculated at 0.6 eV or less, with 1.5 eV or more for holes, were 0.5 eV too low on average. About a fifth of the library was added after this comparison: most of its magnets, ordered alloys and semimetals, every crystal of over 24 atoms, and those with Pr, Nd or a noble gas. Eleven electron barriers with those metals, seven of them Cr's, were then 0.77 eV off, or 0.43 without Cr on BN, which was 2.2 eV too low. Three more were stopped unfinished.", "properties": {"electron barrier": {"bar": "missed, with an error in a change of substrate of 0.63 eV, against a bar of 0.40 and 1.31 for predicting no change", "least_change_taken_as_resolved": "0.65 eV"}, "hole barrier": {"bar": "missed, with an error in a change of substrate of 0.80 eV, against a bar of 0.40 and 1.71 for predicting no change", "least_change_taken_as_resolved": "0.8 eV"}}, "failed": {"a barrier's change between two metals on one substrate": "an error of 0.44 eV, against a bar of 0.40 and 0.38 for predicting no change", "work of separation": "an error in a change of 1.04 J/m², against a bar of 0.45 and 0.54 for predicting no change"}}, "known_limit": "Against measurements of liquid metals on crystals with a gap, this method's works of separation did worse than predicting no change. They are those of ideal, clean faces, and can be many times the measured ones, above all on diamond, SiC and nitrides. Our DFT code often warns that a k-mesh, which is shifted off Γ, lacks the crystal's symmetry. For 107 bulk crystals with that warning, the HSE06 gaps were within 0.1 eV of VASP's. Its effect on the slabs is untested.", "warnings": ["Nothing tests how far the two crystals would react in time, or whether this interface could be grown. Other faces, endings or oxygen contents can give very different values."], "caution": "Some of these results are doubtful; see the notes after them.", "substrate": {"formula": "Bi2O2Te", "space_group": "I4/mmm", "lattice_lengths_A": [3.98, 3.98, 12.696], "face": "(112)", "cells_in_the_ending": 1, "outer_planes_before_relaxing": "Bi, O₂Te at 0.8 Å, Bi at 1.6 Å, Bi at 2.6 Å", "on_the_relaxed_bare_face": "each element's outermost atom lies at a depth of 0.0 Å for Bi, 0.3 Å for Te and 0.5 Å for O", "hse06_gap_eV": 0.1, "r2scan_rvv10_gap_without_spin_orbit_coupling_eV": 0.18, "spin_orbit_coupling_included": true, "bare_ionisation_energy_eV": 4.62, "bare_electron_affinity_eV": 4.53}, "film": {"formula": "TaN", "space_group": "P-6m2", "lattice_lengths_A": [2.931, 2.931, 2.881], "face": "(10-10)", "cells_in_the_ending": 1, "outer_planes_before_relaxing": "N, Ta at 0.8 Å, N at 2.5 Å", "on_the_relaxed_bare_face": "each element's outermost atom lies at a depth of 0.0 Å for N and 0.7 Å for Ta", "note": "The lattice lengths are the unstrained crystal's, and the bare levels the strained film's.", "bare_work_function_eV": 5.48}, "fit": "10 cells of TaN(10-10) on 2 of Bi₂O₂Te(112), with [1-210] along [1-10], in 78.2 Å² and 190 atoms; the film is strained by −3.6% and −4.0% in the plane and +1.7% along its normal", "values": {"electron_barrier_eV": 0.05, "hole_barrier_eV": 0.05, "work_of_separation_J_per_m2": 0.48, "shortest_distance_across_A": 2.77, "interface_dipole_eV": 0.91}, "standard_errors": {"electron_barrier_eV": 0.2, "hole_barrier_eV": 0.2, "interface_dipole_eV": 0.2}, "definitions": {"electron_barrier_eV": "The substrate's conduction edge less the Fermi level.", "hole_barrier_eV": "The Fermi level less the substrate's valence edge.", "work_of_separation_J_per_m2": "The energy to part the interface into two relaxed slabs, with the film still strained.", "shortest_distance_across_A": "The shortest distance between an atom of the substrate and one of the film.", "interface_dipole_eV": "How far joining raises the film's levels against the substrate's, from where a common vacuum level puts them.", "standard_errors": "Rough allowances for tied endings, a field in a slab, charge in r²SCAN's bands or a semimetal's gap on the k-mesh. They aren't statistical, and leave out the method's own error."}, "search": ["the learned potential PET-MAD, with D3's dispersion, relaxed 32 placings, and has a work of separation of 0.57 J/m² for this one", "Bi₂O₂Te ends, before relaxing and in one cell of its face, in Bi, O₂Te at 0.8 Å, Bi at 1.6 Å, Bi at 2.6 Å", "TaN ends, before relaxing and in one cell of its face, in N, Ta at 0.8 Å, N at 2.5 Å"], "other_endings": [], "bonding": "shortest distance across 2.77 Å (N–Bi, the film's atom first); contacts within 1.17 times their covalent radii and 0.7 Å of both atoms' shortest: Ta–Bi 2.6 per nm² at 3.40–3.47 Å", "structure": {"cell_A": [[5.628, 0.0, 0.0], [0.0, 13.888, 0.0], [0.0, 0.0, 48.0]], "symbols": "Bi O O Te Bi Bi O O Te Bi Bi O O Te Bi Bi O O Te Bi Bi O O Te Bi Bi O O Te Bi Bi O O Te Bi Bi O O Te Bi Bi O O Te Bi Bi O O Te Bi Bi O O Te Bi Bi O O Te Bi Bi O O Te Bi Bi O O Te Bi Bi O O Te Bi Bi O O Te Bi Bi O O Te Bi Bi O O Te Bi Ta N Ta N Ta N Ta N Ta N Ta N Ta N Ta N Ta N Ta N Ta N Ta N Ta N Ta N Ta N Ta N Ta N Ta N Ta N Ta N Ta N Ta N Ta N Ta N Ta N Ta N Ta N Ta N Ta N Ta N Ta N Ta N Ta N Ta N Ta N Ta N Ta N Ta N Ta N Ta N Ta N Ta N Ta N Ta N Ta N Ta N Ta N Ta N Ta N Ta N", "substrate_atoms": 90, "positions_from_the_learned_potential_A": [[2.81, 0.49, 6.57], [4.14, 5.73, 7.01], [1.48, 5.73, 7.01], [5.62, 2.13, 6.83], [2.81, 4.11, 7.71], [5.63, 6.27, 8.54], [1.43, 4.5, 9.47], [4.2, 4.5, 9.47], [2.81, 1.05, 9.46], [5.63, 2.87, 10.2], [2.81, 5.06, 11.24], [4.22, 3.37, 12.03], [1.41, 3.37, 12.03], [0.0, 6.84, 12.03], [2.81, 1.68, 12.82], [0.0, 3.92, 13.82], [1.41, 2.23, 14.61], [4.22, 2.23, 14.61], [2.81, 5.7, 14.61], [5.63, 0.54, 15.39], [2.81, 2.78, 16.39], [4.22, 1.09, 17.18], [1.41, 1.09, 17.18], [0.0, 4.56, 17.18], [2.81, 6.34, 17.97], [0.0, 1.64, 18.96], [1.41, 6.89, 19.75], [4.22, 6.89, 19.75], [2.81, 3.42, 19.75], [5.63, 5.2, 20.54], [2.81, 0.5, 21.54], [4.22, 5.75, 22.32], [1.41, 5.75, 22.32], [0.0, 2.28, 22.32], [2.82, 4.11, 23.11], [0.01, 6.32, 24.16], [1.43, 4.66, 24.9], [4.21, 4.65, 24.9], [2.81, 1.12, 24.86], [0.03, 2.91, 25.76], [2.85, 5.03, 26.69], [4.18, 3.39, 27.32], [1.52, 3.39, 27.29], [5.62, 13.86, 27.45], [2.85, 1.73, 27.81], [2.81, 7.43, 6.57], [4.14, 12.68, 7.01], [1.48, 12.68, 7.01], [5.62, 9.07, 6.83], [2.81, 11.05, 7.71], [5.63, 13.21, 8.54], [1.43, 11.44, 9.47], [4.2, 11.44, 9.47], [2.81, 7.99, 9.46], [5.63, 9.81, 10.2], [2.81, 12.01, 11.24], [4.22, 10.31, 12.03], [1.41, 10.31, 12.03], [0.0, 13.79, 12.03], [2.81, 8.62, 12.82], [0.0, 10.87, 13.82], [1.41, 9.17, 14.61], [4.22, 9.17, 14.61], [2.81, 12.65, 14.61], [5.63, 7.48, 15.39], [2.81, 9.73, 16.39], [4.22, 8.03, 17.18], [1.41, 8.03, 17.18], [0.0, 11.51, 17.18], [2.81, 13.28, 17.97], [0.0, 8.59, 18.96], [1.41, 13.84, 19.75], [4.22, 13.84, 19.75], [2.81, 10.37, 19.75], [5.63, 12.14, 20.54], [2.81, 7.45, 21.54], [4.22, 12.7, 22.32], [1.41, 12.7, 22.32], [0.0, 9.22, 22.32], [2.82, 11.05, 23.11], [0.01, 13.21, 24.21], [1.44, 11.59, 24.9], [4.2, 11.57, 24.89], [2.82, 8.06, 24.85], [0.06, 9.81, 25.81], [2.86, 11.96, 26.69], [4.21, 10.33, 27.36], [1.55, 10.32, 27.34], [5.63, 7.03, 27.47], [2.9, 8.66, 27.85], [2.5, 4.9, 41.43], [1.09, 6.29, 40.53], [1.09, 4.9, 38.83], [5.31, 6.29, 37.96], [2.5, 4.9, 36.26], [1.1, 6.29, 35.38], [1.1, 4.9, 33.68], [5.32, 6.29, 32.8], [5.32, 4.9, 31.05], [1.11, 6.27, 30.41], [5.31, 4.9, 41.43], [3.91, 6.29, 40.53], [3.91, 4.9, 38.83], [2.5, 6.29, 37.96], [5.32, 4.9, 36.26], [3.91, 6.29, 35.38], [3.91, 4.9, 33.68], [2.51, 6.29, 32.82], [2.5, 4.9, 31.06], [3.9, 6.28, 30.38], [2.5, 7.68, 41.43], [1.09, 9.07, 40.53], [1.09, 7.68, 38.83], [5.31, 9.07, 37.96], [2.5, 7.68, 36.26], [1.1, 9.07, 35.38], [1.09, 7.68, 33.67], [5.32, 9.07, 32.78], [5.32, 7.67, 30.99], [1.11, 9.07, 30.37], [5.31, 7.68, 41.43], [3.91, 9.07, 40.53], [3.91, 7.68, 38.83], [2.5, 9.07, 37.96], [5.32, 7.68, 36.26], [3.91, 9.07, 35.38], [3.91, 7.68, 33.67], [2.51, 9.07, 32.81], [2.5, 7.67, 31.07], [3.89, 9.07, 30.34], [2.5, 10.46, 41.43], [1.09, 11.84, 40.53], [1.09, 10.46, 38.83], [5.31, 11.85, 37.96], [2.5, 10.46, 36.26], [1.1, 11.85, 35.38], [1.1, 10.46, 33.67], [5.32, 11.84, 32.79], [5.32, 10.46, 31.02], [1.11, 11.84, 30.39], [5.31, 10.46, 41.43], [3.91, 11.84, 40.53], [3.91, 10.46, 38.83], [2.5, 11.85, 37.96], [5.32, 10.46, 36.26], [3.91, 11.85, 35.38], [3.91, 10.46, 33.67], [2.51, 11.85, 32.82], [2.5, 10.46, 31.06], [3.9, 11.84, 30.38], [2.5, 13.24, 41.43], [1.09, 0.73, 40.53], [1.09, 13.23, 38.83], [5.31, 0.74, 37.96], [2.5, 13.24, 36.26], [1.1, 0.74, 35.38], [1.1, 13.23, 33.67], [5.32, 0.73, 32.8], [5.32, 13.23, 30.98], [1.11, 0.75, 30.41], [5.31, 13.24, 41.43], [3.91, 0.73, 40.53], [3.91, 13.23, 38.83], [2.5, 0.74, 37.96], [5.32, 13.24, 36.26], [3.91, 0.74, 35.38], [3.92, 13.23, 33.67], [2.51, 0.73, 32.82], [2.51, 13.24, 31.07], [3.9, 0.75, 30.4], [2.5, 2.13, 41.43], [1.09, 3.51, 40.53], [1.09, 2.12, 38.83], [5.31, 3.51, 37.96], [2.5, 2.12, 36.26], [1.1, 3.51, 35.38], [1.1, 2.12, 33.68], [5.32, 3.51, 32.82], [5.32, 2.13, 31.06], [1.09, 3.51, 30.41], [5.31, 2.13, 41.43], [3.91, 3.51, 40.53], [3.91, 2.12, 38.83], [2.5, 3.51, 37.96], [5.32, 2.12, 36.26], [3.91, 3.51, 35.38], [3.91, 2.12, 33.68], [2.51, 3.52, 32.83], [2.5, 2.13, 31.08], [3.91, 3.51, 30.4]], "relaxed_positions_A": [[2.81, 0.49, 6.57], [4.14, 5.73, 7.01], [1.48, 5.73, 7.01], [5.62, 2.13, 6.83], [2.81, 4.11, 7.71], [5.63, 6.27, 8.54], [1.43, 4.5, 9.47], [4.2, 4.5, 9.47], [2.81, 1.05, 9.46], [5.63, 2.87, 10.2], [2.81, 5.06, 11.24], [4.22, 3.37, 12.03], [1.41, 3.37, 12.03], [0.0, 6.84, 12.03], [2.81, 1.68, 12.82], [0.0, 3.92, 13.82], [1.41, 2.23, 14.61], [4.22, 2.23, 14.61], [2.81, 5.7, 14.61], [5.63, 0.54, 15.39], [2.81, 2.78, 16.39], [4.22, 1.09, 17.18], [1.41, 1.09, 17.18], [0.0, 4.56, 17.18], [2.81, 6.34, 17.97], [0.0, 1.64, 18.96], [1.41, 6.89, 19.75], [4.22, 6.89, 19.75], [2.81, 3.42, 19.75], [5.63, 5.2, 20.54], [2.81, 0.5, 21.54], [4.22, 5.75, 22.32], [1.41, 5.75, 22.32], [0.0, 2.28, 22.32], [2.82, 4.1, 23.11], [0.0, 6.31, 24.15], [1.44, 4.67, 24.88], [4.2, 4.66, 24.88], [2.82, 1.13, 24.86], [0.03, 2.92, 25.76], [2.84, 5.06, 26.64], [4.18, 3.42, 27.3], [1.51, 3.42, 27.28], [5.62, 13.92, 27.42], [2.86, 1.76, 27.8], [2.81, 7.43, 6.57], [4.14, 12.68, 7.01], [1.48, 12.68, 7.01], [5.62, 9.07, 6.83], [2.81, 11.05, 7.71], [5.63, 13.21, 8.54], [1.43, 11.44, 9.47], [4.2, 11.44, 9.47], [2.81, 7.99, 9.46], [5.63, 9.81, 10.2], [2.81, 12.01, 11.24], [4.22, 10.31, 12.03], [1.41, 10.31, 12.03], [0.0, 13.79, 12.03], [2.81, 8.62, 12.82], [0.0, 10.87, 13.82], [1.41, 9.17, 14.61], [4.22, 9.17, 14.61], [2.81, 12.65, 14.61], [5.63, 7.48, 15.39], [2.81, 9.73, 16.39], [4.22, 8.03, 17.18], [1.41, 8.03, 17.18], [0.0, 11.51, 17.18], [2.81, 13.28, 17.97], [0.0, 8.59, 18.96], [1.41, 13.84, 19.75], [4.22, 13.84, 19.75], [2.81, 10.37, 19.75], [5.63, 12.14, 20.54], [2.81, 7.45, 21.54], [4.22, 12.7, 22.32], [1.41, 12.7, 22.32], [0.0, 9.22, 22.32], [2.82, 11.07, 23.14], [0.01, 13.24, 24.21], [1.46, 11.61, 24.92], [4.2, 11.59, 24.92], [2.82, 8.08, 24.85], [0.06, 9.83, 25.82], [2.86, 11.97, 26.71], [4.2, 10.33, 27.38], [1.55, 10.32, 27.36], [5.63, 7.03, 27.41], [2.9, 8.65, 27.85], [2.49, 4.9, 41.51], [1.09, 6.28, 40.61], [1.09, 4.9, 38.92], [5.31, 6.29, 38.05], [2.5, 4.9, 36.34], [1.09, 6.29, 35.47], [1.09, 4.9, 33.75], [5.31, 6.29, 32.86], [5.31, 4.89, 31.12], [1.1, 6.28, 30.48], [5.31, 4.9, 41.51], [3.9, 6.28, 40.61], [3.9, 4.9, 38.92], [2.49, 6.29, 38.05], [5.31, 4.9, 36.34], [3.91, 6.29, 35.47], [3.91, 4.9, 33.75], [2.5, 6.29, 32.88], [2.5, 4.89, 31.14], [3.89, 6.28, 30.45], [2.49, 7.68, 41.51], [1.09, 9.06, 40.61], [1.09, 7.67, 38.92], [5.31, 9.06, 38.05], [2.5, 7.68, 36.34], [1.09, 9.06, 35.47], [1.09, 7.68, 33.74], [5.31, 9.06, 32.85], [5.31, 7.67, 31.09], [1.11, 9.06, 30.44], [5.31, 7.68, 41.51], [3.9, 9.06, 40.61], [3.9, 7.67, 38.92], [2.49, 9.06, 38.05], [5.31, 7.68, 36.34], [3.91, 9.06, 35.47], [3.91, 7.68, 33.74], [2.5, 9.06, 32.87], [2.49, 7.66, 31.15], [3.89, 9.06, 30.41], [2.49, 10.45, 41.51], [1.09, 11.84, 40.61], [1.09, 10.45, 38.92], [5.31, 11.84, 38.05], [2.5, 10.45, 36.34], [1.09, 11.84, 35.47], [1.09, 10.45, 33.74], [5.31, 11.84, 32.85], [5.31, 10.46, 31.09], [1.1, 11.84, 30.46], [5.31, 10.45, 41.51], [3.9, 11.84, 40.61], [3.9, 10.45, 38.92], [2.49, 11.84, 38.05], [5.31, 10.45, 36.34], [3.91, 11.84, 35.47], [3.91, 10.45, 33.74], [2.5, 11.84, 32.87], [2.5, 10.46, 31.13], [3.89, 11.84, 30.44], [2.49, 13.23, 41.51], [1.09, 0.73, 40.61], [1.09, 13.23, 38.92], [5.31, 0.73, 38.05], [2.5, 13.23, 36.34], [1.09, 0.73, 35.47], [1.09, 13.23, 33.75], [5.31, 0.73, 32.87], [5.31, 13.23, 31.09], [1.11, 0.75, 30.48], [5.31, 13.23, 41.51], [3.9, 0.73, 40.61], [3.9, 13.23, 38.92], [2.49, 0.73, 38.05], [5.31, 13.23, 36.34], [3.91, 0.73, 35.47], [3.91, 13.23, 33.74], [2.5, 0.73, 32.89], [2.5, 13.23, 31.14], [3.9, 0.74, 30.46], [2.49, 2.12, 41.51], [1.09, 3.51, 40.61], [1.09, 2.12, 38.92], [5.31, 3.51, 38.05], [2.5, 2.12, 36.34], [1.09, 3.51, 35.47], [1.09, 2.12, 33.75], [5.31, 3.51, 32.88], [5.31, 2.12, 31.13], [1.09, 3.51, 30.48], [5.31, 2.12, 41.51], [3.9, 3.51, 40.61], [3.9, 2.12, 38.92], [2.49, 3.51, 38.05], [5.31, 2.12, 36.34], [3.91, 3.51, 35.47], [3.91, 2.12, 33.75], [2.5, 3.51, 32.88], [2.5, 2.12, 31.16], [3.9, 3.5, 30.46]], "largest_force_eV_per_A": 0.076}, "notes_on_the_results": {"warnings": ["Spin–orbit coupling may close or invert Bi₂O₂Te's gap, so its edges may be out by a few tenths of an eV.", "The Fermi level has reached r²SCAN's own valence band, whose carriers hold it back, so the barriers are less sure. The edges are read just behind the relaxed atoms.", "The comparison with measurements had no search of the whole zone, and took every spin–orbit shift from r²SCAN, so it doesn't test how the edges of Bi₂O₂Te are found here."]}, "run_times": ["structure search with the learned potential PET-MAD and D3 (190 atoms): 484 s on 16 vCPUs (AMD EPYC).", "r²SCAN+rVV10 potentials and edges of a bulk crystal in our DFT code (5 atoms): 5 s on 16 vCPUs (Intel Xeon).", "HSE06 band edges of a bulk crystal in our DFT code (5 atoms): 6 s on 16 vCPUs (AMD EPYC).", "r²SCAN+rVV10 relaxation of a slab in our DFT code, 3 runs (90 to 190 atoms): 173 to 1,216 s each on 16 vCPUs (Intel Xeon).", "r²SCAN+rVV10 single point of a slab in our DFT code, 3 runs (90 to 190 atoms): 78 to 477 s each on 16 vCPUs (AMD EPYC, Intel Xeon).", "HSE06 band edges of Bi₂O₂Te, at listed points and over the zone, in our DFT code (5 atoms): 12 s on 16 vCPUs (AMD EPYC).", "HSE06 band edges of Bi₂O₂Te over the zone, without and with spin–orbit coupling, each started from r²SCAN, in our DFT code (5 atoms): 234 s on 16 vCPUs (Intel Xeon)."]}